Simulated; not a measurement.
{"series": "Core-level shifts of Y in quartz-type GeO₂", "what_changes": "its site, its partner and the charge", "about": "These values are gathered from the members' own records, and the series may have further members that aren't given here. A pair of members is compared in the methods that have both. The methods disagree on it if two put it in opposite orders, each by more than any stated margin, and it's otherwise too close to tell if one is within that margin. Signs are counted likewise. A percentage is null where the mean size is within the margin. Agreement between methods doesn't show that they're right.", "quantities": [{"quantity": "its Y 3d shift, against the line of Y_Ge(-1) in the same crystal, in eV", "methods_and_checks": ["Each is a ΔSCF shift in VASP, with a whole core hole, on r²SCAN's structure in a cell of 126 sites, and is positive for a higher binding energy. A small v is a vacancy. This method missed its lab check: r²SCAN's shifts of hosts' atoms were a mean 56% off those measured for the same bonds at surfaces, at interfaces and in films, mostly too large at charged defects and too small at neutral ones, and its shifts of guests were 89% off. That of Si–H in silicon had the wrong sign, and no metal's line was checked."], "members": [{"member": "Al_Ge–Y_Ge(0)", "note": "The Y has 7 O at 2.05 to 2.64 Å.", "r²SCAN": 1.51, "HSE06": 1.54, "PBEsol": 1.42}, {"member": "F_O–Y_Ge(-2)", "note": "The Y has 4 O at 2.11 to 3.01 Å and 1 F at 2.23 Å.", "r²SCAN": -0.31, "HSE06": -0.35, "PBEsol": -0.31}, {"member": "F_O–Y_Ge(0)", "note": "The Y has 3 O at 2.07 to 2.08 Å and 1 F at 2.21 Å.", "r²SCAN": 1.32, "HSE06": 1.34, "PBEsol": 1.28}, {"member": "P_Ge–Y_Ge(0)", "note": "The Y has 4 O at 2.08 to 2.20 Å.", "r²SCAN": 0.95, "HSE06": 0.96, "PBEsol": 0.93}, {"member": "Si_Ge–Y_Ge(-1)", "note": "The Y has 4 O at 2.10 to 2.12 Å.", "r²SCAN": 0.01, "HSE06": 0.02, "PBEsol": 0.02}, {"member": "Y_Ge–H_i(0)", "note": "The Y has 4 O at 2.07 to 2.30 Å.", "r²SCAN": 1.24, "HSE06": 1.27, "PBEsol": 1.2}, {"member": "Y_Ge–Y_Ge(0), its first Y", "note": "The Y has 7 O at 2.10 to 3.02 Å.", "r²SCAN": 2.03, "HSE06": 2.07, "PBEsol": 1.91}, {"member": "Y_Ge–Y_Ge(0), its second Y", "note": "The Y has 6 O at 2.10 to 2.85 Å.", "r²SCAN": 1.25, "HSE06": 1.24, "PBEsol": 1.23}, {"member": "Y_Ge–v_O(+1)", "note": "The Y has 4 O at 2.05 to 2.94 Å.", "r²SCAN": 2.41, "HSE06": 2.42, "PBEsol": 2.3}], "agreement": {"margin": 0.1, "all methods": {"on_each_member's_sign": {"agree": 8, "disagree": 0, "too_close_to_tell": 1}, "on_each_pair's_order": {"agree": 33, "disagree": 0, "too_close_to_tell": 3}}, "HSE06 against r²SCAN": {"on_each_member's_sign": {"agree": 8, "disagree": 0, "too_close_to_tell": 1}, "on_each_pair's_order": {"agree": 33, "disagree": 0, "too_close_to_tell": 3}, "mean_difference": 0.0111, "mean_absolute_difference_as_percent_of_the_mean_size": 1.8, "mean_absolute_difference_in_changes_between_members_as_percent_of_their_mean_size": 2.7}, "PBEsol against r²SCAN": {"on_each_member's_sign": {"agree": 8, "disagree": 0, "too_close_to_tell": 1}, "on_each_pair's_order": {"agree": 33, "disagree": 0, "too_close_to_tell": 3}, "mean_difference": -0.0478, "mean_absolute_difference_as_percent_of_the_mean_size": 4.1, "mean_absolute_difference_in_changes_between_members_as_percent_of_their_mean_size": 5.6}}}]}